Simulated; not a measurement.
{"title": "Si (adatom) + As (top layer) → Si (top layer) + As (adatom), on Si(001)-2×1, with its top layer of As", "sort": "incorporation of an adatom", "process": "epitaxy on Si from the vapour, or its doping, pretreatment or contamination", "equation": "Si (adatom) + As (top layer) → Si (top layer) + As (adatom)", "surface": "Si(001)-2×1, with its top layer of As: rows of dimers, eight to a cell. It is clean.", "series": [{"series": "incorporation of an adatom, as the top layers change (dopant: Si; crystal: Si; face: (001)-2×1; cover: none)", "what_changes": "the top layers", "here": "with its top layer of As"}, {"series": "incorporation of an adatom, as the dopant changes (crystal: Si; face: (001)-2×1; cover: none; top layers: with its top layer of As)", "what_changes": "the dopant", "here": "Si"}], "method": {"slab": "The slab has 7 atomic layers, and was built at the bulk's r²SCAN+rVV10 lattice constants. Its lowest two layers are held, as is the underside's ending of H. The top's reconstruction and cover were chosen, and weren't tested against others. For this record DFT relaxed all but the 64 held atoms of the slab's 145 (Si₉₇As₁₆H₃₂), in a periodic cell of 15.37 by 15.37 Å at 90° (2.36 nm²) that is 22.5 Å high.", "dft": "Plane-wave PAW DFT in our DFT code, with a cutoff of 510 eV (around which the plane waves fade out), the single k-point (0.25, 0.25), Gaussian smearing of 0.02 eV and a dipole correction. Structures were converged on r²SCAN+rVV10's own forces, to 0.03 eV/Å unless a doubt says otherwise, by our optimiser, in which a learned potential only chooses the next point. Each energy is then a single point with a search for lower electronic states, magnetic ones included. The values in HSE06-D3(BJ), rev-vdW-DF2, RPBE and ωB97M-V are such single points on r²SCAN+rVV10's structures, and not those methods' own minima or saddles. RPBE has no dispersion term, so can put a state that dispersion binds, as it does a large adsorbed molecule, far too high.", "search": "Where a state's sites or forms were searched, that was done with the potential PET-MAD (PET-MAD-S 1.6, learned from r²SCAN without spin), with D3(BJ) added. DFT relaxed the lowest few, and its lowest is given, passing over any that were seen to have split or swapped atoms. A lower form may exist. Further starts, with the atom inside an opened dimer, were built by rule."}, "known_errors": ["This sort of energy hasn't been checked against measurements.", "On our structures, mostly of non-metals, VASP's single points repeated 133 of r²SCAN+rVV10's barriers to 0.008 eV on average (1% of their mean size), and 159 reaction energies to 0.012 eV (1%). A finer k-mesh moved such values by under 0.01 eV on average (under 1%), and by 0.17 eV at most.", "Energies are electronic ones, extrapolated to no smearing, with no zero-point, thermal or entropy terms and no spin–orbit coupling. They hold for this slab and coverage, and the slab's size wasn't varied for this case."], "values": [{"quantity": "incorporation energy", "definition": "The change in energy as an adatom of Si and one As atom of the top layer swap roles, which is negative where that is favoured. Each adatom is in the lowest place that was found near the site, other than those in which it enters the lattice, which can be lower. No path between the two was calculated.", "eV": {"r²SCAN+rVV10": -0.03, "HSE06-D3(BJ)": 0.09, "rev-vdW-DF2": 0.1, "RPBE": -0.06}, "agreement": "The slab's 3 methods with dispersion lie on both sides of zero, and span 0.13 eV."}], "states": {"about": "All of these are r²SCAN+rVV10's, unless a key names another method. An atom's number is its place in the cell, and a bonded neighbour is any atom within about 1.3 times the sum of the covalent radii, which at a saddle can be a mere contact. Bader's charges are left out where their basins were doubtful, and on a slab with covalent bonds between like atoms, where their signs can mislead. Löwdin's are on another scale, and are too positive by the electrons that their orbitals miss, as their mean shows. A slab's gap and edges are those of the whole thin slab at its k-points, surface states and underside included, so they aren't the material's own. Those points omit Γ, so they can overstate even the slab's gap, and serve only to compare states. The dipole is the whole cell's, and is positive where its positive end is on top.", "each": [{"state": "Si as an adatom", "formula": "Si₉₇As₁₆H₃₂", "forms_relaxed_by_dft": 2, "bonded_neighbours_Å": {"Si145": "As11 2.36, As12 2.36", "As11": "Si145 2.36, Si23 2.42, Si27 2.46"}, "loewdin_charges_e": {"Si145": 0.18, "As11": -0.13, "mean of all atoms": 0.04}, "gap_eV": {"r²SCAN+rVV10": 1.35, "HSE06-D3(BJ)": 1.8}, "band_edges_from_the_vacuum_eV": {"r²SCAN+rVV10": {"highest_filled": -5.66, "lowest_empty": -4.31}, "HSE06-D3(BJ)": {"highest_filled": -5.88, "lowest_empty": -4.07}}, "dipole_e_Å": -0.6, "positions_Å": "As11 7.56 7.65 15.20; As12 11.64 7.65 15.20; Si23 7.78 5.73 13.75; Si27 7.78 9.64 13.78; Si145 9.60 8.58 15.93"}, {"state": "Si in the top layer, and the As atom that it displaced as an adatom nearby", "formula": "Si₉₇As₁₆H₃₂", "forms_relaxed_by_dft": 5, "bonded_neighbours_Å": {"As145": "Si11 2.29, As12 2.40", "Si11": "As145 2.29, As12 2.44, Si27 2.39, Si23 2.39"}, "loewdin_charges_e": {"As145": -0.19, "Si11": 0.18, "mean of all atoms": 0.04}, "gap_eV": {"r²SCAN+rVV10": 1.17, "HSE06-D3(BJ)": 1.59}, "band_edges_from_the_vacuum_eV": {"r²SCAN+rVV10": {"highest_filled": -5.26, "lowest_empty": -4.09}, "HSE06-D3(BJ)": {"highest_filled": -5.47, "lowest_empty": -3.89}}, "dipole_e_Å": -0.7, "positions_Å": "Si11 8.44 7.69 14.97; As12 10.88 7.69 14.96; Si23 7.83 5.71 13.79; Si27 7.83 9.67 13.79; As145 9.56 7.69 16.97"}]}, "run_times": ["relaxations with the learned potential PET-MAD and D3(BJ), 2 runs (145 atoms): 208 to 419 s each on 8 vCPUs (Intel Xeon).", "r²SCAN+rVV10 relaxation in our DFT code, with the learned potential PET-MAD choosing the steps, 8 runs (145 atoms): 112 to 273 s each on 16 vCPUs (AMD EPYC, Intel Xeon).", "r²SCAN+rVV10 single point in our DFT code, with a search for lower electronic states, 8 runs (145 atoms): 108 to 570 s each on 16 vCPUs (AMD EPYC, Intel Xeon).", "rev-vdW-DF2 single point in our DFT code, with a search for lower electronic states, 2 runs (145 atoms): 64 to 401 s each on 16 vCPUs (AMD EPYC, Intel Xeon).", "RPBE single point in our DFT code, with a search for lower electronic states, 2 runs (145 atoms): 66 to 129 s each on 16 vCPUs (AMD EPYC).", "HSE06-D3(BJ) single point in our DFT code, with a search for lower electronic states, 2 runs (145 atoms): 537 to 633 s each on 16 vCPUs (AMD EPYC).", "ωB97M-V single point in our DFT code, with a search for lower electronic states (145 atoms): 6,353 s on 16 vCPUs (Intel Xeon)."]}